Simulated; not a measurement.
{"formula": "Bi6TiV2O16", "space_group": "C2", "property": "band gap", "method": {"name": "HSE06, without phonons or spin–orbit coupling, but for the values that name the coupling", "program": "dft", "known_error": "In our tests on 25 oxides of early transition metals to which it gave 2 to 4 eV, HSE06 missed the measured gap, mostly an edge of absorption, by 0.4 eV on average, and was usually too wide."}, "notes": ["The change that spin–orbit coupling makes to the gap is from HSE06 made self-consistent with it."], "values": {"band_gap_eV": 3.47, "gap_type": "direct", "valence_top_at": "Γ", "conduction_bottom_at": "Γ", "least_direct_gap_eV": 3.47, "band_gap_with_spin_orbit_eV": 3.39, "least_direct_gap_with_spin_orbit_eV": 3.39}, "structure": {"cell": {"a": 15.642, "b": 5.554, "c": 11.473, "beta": 133.17}, "sites": [["Bi", "4c", 0.0059, 0, 0.3481], ["Bi", "4c", 0.164, 0.4983, 0.6794], ["Bi", "4c", 0.1757, 0.5588, 0.0157], ["Ti", "2a", 0, 0.966, 0], ["V", "4c", 0.1341, 0.4544, 0.2794], ["O", "2b", 0, 0.2461, 0.5], ["O", "2b", 0, 0.7611, 0.5], ["O", "4c", 0.0443, 0.6943, 0.1606], ["O", "4c", 0.0575, 0.1956, 0.1632], ["O", "4c", 0.1468, 0.4368, 0.4359], ["O", "4c", 0.1468, 0.7355, 0.8224], ["O", "4c", 0.1473, 0.915, 0.0664], ["O", "4c", 0.1499, 0.2307, 0.8182], ["O", "4c", 0.263, 0.4749, 0.3267]], "relaxed_in": "r²SCAN", "starting_structure": "a guess, made by putting other elements into another crystal's structure, and relaxing or resizing it with learned potentials"}, "ground_state": {"method": "r²SCAN", "program": "dft", "energy_above_hull_meV_per_atom": 0, "band_gap_eV": 2.57, "band_gap_with_spin_orbit_eV": 2.56, "magnetic_order": "none"}, "run_times": {"this_property": ["HSE06 single point with band energies, 2 runs (25 atoms, bands at 1 k-point): 35 s (12 k-points) and 56 s (24 k-points) on 16 vCPUs (AMD EPYC).", "HSE06+SOC single point with band energies (25 atoms, 12 k-points, bands at 1 k-point): 3.2 min on 32 vCPUs (AMD EPYC).", "Together these used 2.1 vCPU-hours."]}}